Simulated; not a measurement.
{"material": "Pm-3m Pd₃Sn(110) on P2₁/c Ba₃As₁₄(010)", "family": "metals on semiconductors and insulators", "design": {"substrate": "Ba3As14", "film": "Pd3Sn", "fit": 1}, "method": "One abrupt interface between two stoichiometric slabs in vacuum, at 0 K, with the film strained to the substrate. Indices are on the axes of each space group's standard setting. Each crystal was relaxed beforehand in r²SCAN+rVV10 in VASP. The learned potential PET-MAD ranked its faces and endings, and with D3 chose the arrangement, and but for magnetic metals and some other magnets set the film's thinning and inner displacements and each slab's far face, which DFT holds as they are. r²SCAN+rVV10 in our DFT code (PAW, 480 eV, dipole correction) relaxed up to 6 Å on each side of the interface, and the same atoms of each slab alone, for up to three pairs of endings. The values are those of the pair with the highest work of separation less the cost of its two cuts, which is the potential's less what the bare slabs gain in DFT. Band edges are those of the unstrained bulk crystals in HSE06, plus any spin–orbit shift from r²SCAN in VASP, lined up by the atoms' potentials in each slab's middle, and followed to the interface along any field there.", "check_against_measurements": {"summary": "The barriers were compared with published measurements on 249 pairs, whatever face was measured and with a pair's two barriers related by its measured gap, and were 0.45 eV off for electrons and 0.53 for holes (root mean square), with the largest misses on wide gaps. Their differences between two substrates under one metal beat predicting none, though for electrons only narrowly without the gaps of over 5 eV, but those between two metals on one substrate didn't: they were 0.44 eV off against 0.38, though 70% of those measured at 0.2 eV or more had the right sign. The works were compared with those of 62 pairs, mostly from liquid drops on ceramics or glass and then raised by 28% (the median by which the solid metals' calculated surface energies exceed their liquids' measured surface tensions), and were 0.76 J/m² too high on average, most of all on nitrides, SiC and diamond, and their differences were worse than predicting none (1.04 against 0.54 J/m²). The dipole is unchecked. Where two metals' barriers were calculated to differ by 0.65 eV or more, the measured difference was typically a third of that, so a ranking of metals is the calculation's, and may not hold in real contacts. The 25 electron barriers that were calculated at 0.6 eV or less, with 1.5 eV or more for holes, were 0.5 eV too low on average. About a fifth of the library was added after this comparison: most of its magnets, ordered alloys and semimetals, every crystal of over 24 atoms, and those with Pr, Nd or a noble gas. Eleven electron barriers with those metals, seven of them Cr's, were then 0.77 eV off, or 0.43 without Cr on BN, which was 2.2 eV too low. Three more were stopped unfinished.", "properties": {"electron barrier": {"bar": "missed, with an error in a change of substrate of 0.63 eV, against a bar of 0.40 and 1.31 for predicting no change", "least_change_taken_as_resolved": "0.65 eV"}, "hole barrier": {"bar": "missed, with an error in a change of substrate of 0.80 eV, against a bar of 0.40 and 1.71 for predicting no change", "least_change_taken_as_resolved": "0.8 eV"}}, "failed": {"a barrier's change between two metals on one substrate": "an error of 0.44 eV, against a bar of 0.40 and 0.38 for predicting no change", "work of separation": "an error in a change of 1.04 J/m², against a bar of 0.45 and 0.54 for predicting no change"}}, "known_limit": "Against measurements of liquid metals on crystals with a gap, this method's works of separation did worse than predicting no change. They are those of ideal, clean faces, and can be many times the measured ones, above all on diamond, SiC and nitrides.", "warnings": ["Only those faces of Ba₃As₁₄ that have small cells were tried, so it may have one of lower energy.", "Nothing tests how far the two crystals would react in time, or whether this interface could be grown. Other faces, endings or oxygen contents can give very different values."], "caution": "Some of these results are doubtful; see the notes after them.", "substrate": {"formula": "Ba3As14", "space_group": "P2_1/c", "lattice_lengths_A": [6.878, 13.681, 12.175], "face": "(010)", "cells_in_the_ending": 1, "outer_planes_before_relaxing": "As, As at 0.8 Å, As at 1.3 Å, BaAs at 1.8 Å (the cut goes through a plane of As₂, and leaves it partly filled, with As)", "on_the_relaxed_bare_face": "each element's outermost atom lies at a depth of 0.0 Å for As and 2.1 Å for Ba", "hse06_gap_eV": 1.76, "r2scan_rvv10_gap_without_spin_orbit_coupling_eV": 1.4, "spin_orbit_coupling_included": true, "bare_ionisation_energy_eV": 5.55, "bare_electron_affinity_eV": 3.79}, "film": {"formula": "Pd3Sn", "space_group": "Pm-3m", "lattice_lengths_A": [3.993, 3.993, 3.993], "face": "(110)", "cells_in_the_ending": 1, "outer_planes_before_relaxing": "Pd₂, PdSn at 1.4 Å, Pd₂ at 2.8 Å", "on_the_relaxed_bare_face": "each element's outermost atom lies at a depth of 0.0 Å for Pd and 1.2 Å for Sn", "note": "The lattice lengths are the unstrained crystal's, and the bare levels the strained film's.", "bare_work_function_eV": 4.33}, "fit": "3 cells of Pd₃Sn(110) on 1 of Ba₃As₁₄(010), with [1-11] along [100], in 69.2 Å² and 128 atoms; the film is strained by +2.9% and −0.6% in the plane and −0.7% along its normal", "values": {"electron_barrier_eV": 1.18, "hole_barrier_eV": 0.58, "work_of_separation_J_per_m2": 1.95, "shortest_distance_across_A": 2.42, "interface_dipole_eV": -0.63}, "standard_errors": {}, "definitions": {"electron_barrier_eV": "The substrate's conduction edge less the Fermi level.", "hole_barrier_eV": "The Fermi level less the substrate's valence edge.", "work_of_separation_J_per_m2": "The energy to part the interface into two relaxed slabs, with the film still strained.", "shortest_distance_across_A": "The shortest distance between an atom of the substrate and one of the film.", "interface_dipole_eV": "How far joining raises the film's levels against the substrate's, from where a common vacuum level puts them."}, "search": ["the learned potential PET-MAD, with D3's dispersion, relaxed 32 placings of 3 pairs of endings, and has a work of separation of 2.06 J/m² for this one", "Ba₃As₁₄ ends, before relaxing and in one cell of its face, in As, As at 0.8 Å, As at 1.3 Å, BaAs at 1.8 Å (the cut goes through a plane of As₂, and leaves it partly filled, with As)", "Pd₃Sn ends, before relaxing and in one cell of its face, in Pd₂, PdSn at 1.4 Å, Pd₂ at 2.8 Å"], "other_endings": ["in the same DFT with Pd₃Sn ending in Pd, PdSn at 1.4 Å, Pd₂ at 2.8 Å (the cut goes through a plane of Pd₂, and leaves it partly filled, with Pd), which ranks 0.41 J/m² behind: electron barrier 0.99 eV, hole barrier 0.76 eV, dipole −0.51 eV and work of separation 1.71 J/m², with a bare work function of 4.27 eV for Pd₃Sn and Pd–As nearest across (its joined cell's furthest atom, of As, moved 2.85 Å; less sure, for a rearranged joined cell and the start of a reaction or of mixing)", "in the same DFT with Pd₃Sn ending in PdSn, Pd₂ at 1.4 Å, PdSn at 2.8 Å, which ranks 1.05 J/m² behind: electron barrier 0.45 eV, hole barrier 1.31 eV, dipole +0.35 eV and work of separation 0.91 J/m², with a bare work function of 4.59 eV for Pd₃Sn and Pd–As nearest across (its joined cell's furthest atom, of As, moved 0.73 Å)"], "bonding": "shortest distance across 2.42 Å (Pd–As, the film's atom first); contacts within 1.17 times their covalent radii and 0.7 Å of both atoms' shortest: Pd–As 21.7 per nm² at 2.42–2.99 Å, Sn–As 1.4 per nm² at 2.85 Å, Pd–Ba 2.9 per nm² at 3.11–3.70 Å", "structure": {"cell_A": [[6.878, 0.0, 0.0], [-0.032, 10.067, 0.0], [0.0, 0.0, 56.0]], "symbols": "As As As Ba As As As As Ba As As As As Ba As As As As As As Ba As As As As Ba As As As As Ba As As As As As As Ba As As As As Ba As As As As Ba As As As As As As Ba As As As As Ba As As As As Ba As As As Pd Sn Pd Pd Pd Sn Pd Pd Pd Sn Pd Pd Pd Sn Pd Pd Pd Sn Pd Pd Pd Sn Pd Pd Pd Sn Pd Pd Pd Sn Pd Pd Pd Sn Pd Pd Pd Sn Pd Pd Pd Sn Pd Pd Pd Sn Pd Pd Pd Sn Pd Pd Pd Sn Pd Pd Pd Sn Pd Pd", "substrate_atoms": 68, "positions_from_the_learned_potential_A": [[1.08, 8.62, 7.43], [2.75, 7.13, 8.38], [1.45, 5.11, 8.81], [1.79, 0.87, 9.58], [6.26, 8.39, 9.05], [6.52, 6.11, 9.97], [2.9, 8.13, 10.62], [6.08, 1.9, 11.32], [3.47, 5.04, 11.45], [0.6, 8.01, 11.27], [3.86, 1.78, 12.16], [0.4, 3.76, 12.45], [0.67, 1.39, 13.3], [4.74, 8.78, 13.48], [5.68, 4.77, 13.9], [4.28, 2.82, 14.34], [2.55, 6.35, 14.38], [6.0, 1.32, 15.15], [0.82, 7.85, 15.2], [2.22, 9.81, 15.63], [1.32, 3.75, 16.05], [4.09, 6.43, 16.23], [3.8, 8.79, 17.11], [0.43, 6.8, 17.37], [4.18, 3.16, 18.14], [0.0, 0.0, 18.19], [2.67, 6.9, 18.24], [6.42, 3.27, 19.0], [3.05, 1.28, 19.27], [2.75, 3.64, 20.14], [5.53, 6.32, 20.32], [4.63, 0.26, 20.74], [6.02, 2.22, 21.18], [0.84, 8.75, 21.22], [4.3, 3.71, 21.99], [2.57, 7.25, 22.04], [1.17, 5.29, 22.47], [2.1, 1.28, 22.89], [6.18, 8.67, 23.07], [6.47, 6.31, 23.95], [2.96, 8.3, 24.21], [6.12, 1.87, 24.98], [3.42, 5.03, 25.03], [0.73, 8.2, 25.08], [3.88, 1.77, 25.85], [0.37, 3.76, 26.11], [0.67, 1.39, 26.98], [4.74, 8.78, 27.16], [5.68, 4.77, 27.58], [4.28, 2.82, 28.02], [2.55, 6.35, 28.06], [6.0, 1.32, 28.83], [0.82, 7.85, 28.88], [2.22, 9.81, 29.31], [1.34, 3.75, 29.66], [4.07, 6.41, 29.9], [3.75, 8.75, 30.82], [0.34, 6.78, 31.01], [4.68, 2.41, 32.06], [6.76, 9.96, 31.84], [2.56, 6.86, 31.86], [6.86, 3.33, 32.59], [5.87, 8.55, 35.07], [4.3, 1.59, 34.28], [4.54, 5.19, 33.9], [1.61, 6.7, 34.93], [2.22, 0.4, 34.03], [0.88, 2.41, 34.7], [1.45, 2.03, 48.51], [3.74, 0.35, 48.57], [6.01, 1.21, 47.32], [3.76, 2.86, 47.32], [3.75, 0.36, 45.85], [1.45, 2.03, 45.85], [3.74, 2.87, 44.5], [6.04, 1.19, 44.5], [1.45, 2.03, 43.09], [3.75, 0.36, 43.09], [6.04, 1.19, 41.69], [3.74, 2.87, 41.69], [3.74, 0.37, 40.29], [1.42, 2.02, 40.27], [3.68, 2.89, 38.95], [5.98, 1.26, 38.82], [1.4, 1.98, 37.42], [3.69, 0.33, 37.48], [6.07, 1.01, 35.86], [3.88, 2.88, 36.27], [3.73, 5.39, 48.51], [6.03, 3.71, 48.57], [1.42, 4.56, 47.32], [6.04, 6.21, 47.32], [6.03, 3.71, 45.85], [3.73, 5.39, 45.85], [6.02, 6.23, 44.5], [1.44, 4.55, 44.5], [3.73, 5.39, 43.09], [6.03, 3.71, 43.09], [1.44, 4.55, 41.69], [6.02, 6.23, 41.69], [6.03, 3.7, 40.28], [3.74, 5.38, 40.3], [6.02, 6.26, 38.95], [1.44, 4.55, 38.86], [3.8, 5.39, 37.49], [6.09, 3.77, 37.47], [1.6, 4.42, 36.0], [6.3, 6.35, 36.2], [6.01, 8.74, 48.51], [1.43, 7.07, 48.57], [3.7, 7.92, 47.32], [1.45, 9.57, 47.32], [1.43, 7.07, 45.85], [6.01, 8.74, 45.85], [1.42, 9.58, 44.5], [3.73, 7.91, 44.5], [6.01, 8.74, 43.09], [1.43, 7.07, 43.09], [3.72, 7.91, 41.69], [1.42, 9.58, 41.69], [1.44, 7.06, 40.37], [6.01, 8.78, 40.33], [1.38, 9.6, 38.9], [3.74, 7.93, 38.93], [5.94, 8.8, 37.52], [1.52, 7.05, 37.72], [3.7, 7.78, 36.05], [1.42, 9.4, 36.06]], "relaxed_positions_A": [[1.08, 8.62, 7.43], [2.75, 7.13, 8.38], [1.45, 5.11, 8.81], [1.79, 0.87, 9.58], [6.26, 8.39, 9.05], [6.52, 6.11, 9.97], [2.9, 8.13, 10.62], [6.08, 1.9, 11.32], [3.47, 5.04, 11.45], [0.6, 8.01, 11.27], [3.86, 1.78, 12.16], [0.4, 3.76, 12.45], [0.67, 1.39, 13.3], [4.74, 8.78, 13.48], [5.68, 4.77, 13.9], [4.28, 2.82, 14.34], [2.55, 6.35, 14.38], [6.0, 1.32, 15.15], [0.82, 7.85, 15.2], [2.22, 9.81, 15.63], [1.32, 3.75, 16.05], [4.09, 6.43, 16.23], [3.8, 8.79, 17.11], [0.43, 6.8, 17.37], [4.18, 3.16, 18.14], [0.0, 0.0, 18.19], [2.67, 6.9, 18.24], [6.42, 3.27, 19.0], [3.05, 1.28, 19.27], [2.75, 3.64, 20.14], [5.53, 6.32, 20.32], [4.63, 0.26, 20.74], [6.02, 2.22, 21.18], [0.84, 8.75, 21.22], [4.3, 3.71, 21.99], [2.57, 7.25, 22.04], [1.17, 5.29, 22.47], [2.1, 1.28, 22.89], [6.18, 8.67, 23.07], [6.47, 6.31, 23.95], [2.96, 8.3, 24.21], [6.12, 1.87, 24.98], [3.42, 5.03, 25.03], [0.73, 8.2, 25.08], [3.88, 1.77, 25.85], [0.37, 3.76, 26.11], [0.67, 1.39, 26.98], [4.74, 8.78, 27.16], [5.68, 4.77, 27.58], [4.28, 2.82, 28.02], [2.55, 6.35, 28.06], [6.0, 1.32, 28.83], [0.82, 7.85, 28.88], [2.22, 9.81, 29.31], [1.36, 3.72, 29.64], [4.07, 6.42, 29.91], [3.71, 8.75, 30.87], [0.32, 6.74, 30.98], [4.76, 2.4, 32.03], [6.82, 9.94, 31.86], [2.53, 6.85, 31.87], [6.92, 3.34, 32.62], [5.86, 8.57, 35.15], [4.35, 1.6, 34.26], [4.58, 5.2, 33.87], [1.67, 6.66, 34.93], [2.33, 0.31, 34.01], [0.99, 2.32, 34.7], [1.44, 2.07, 48.52], [3.74, 0.39, 48.58], [6.01, 1.24, 47.33], [3.76, 2.89, 47.32], [3.74, 0.39, 45.86], [1.44, 2.07, 45.85], [3.73, 2.91, 44.5], [6.03, 1.23, 44.51], [1.44, 2.07, 43.1], [3.74, 0.39, 43.1], [6.03, 1.23, 41.7], [3.73, 2.91, 41.7], [3.74, 0.39, 40.3], [1.41, 2.06, 40.28], [3.67, 2.92, 38.96], [5.97, 1.3, 38.81], [1.39, 2.01, 37.44], [3.65, 0.38, 37.52], [6.1, 1.03, 35.85], [3.9, 2.86, 36.28], [3.73, 5.42, 48.52], [6.02, 3.75, 48.58], [1.41, 4.6, 47.33], [6.04, 6.25, 47.32], [6.03, 3.75, 45.86], [3.73, 5.42, 45.85], [6.01, 6.26, 44.5], [1.44, 4.58, 44.51], [3.73, 5.42, 43.1], [6.02, 3.75, 43.1], [1.44, 4.58, 41.7], [6.02, 6.26, 41.7], [6.03, 3.75, 40.28], [3.73, 5.4, 40.3], [6.03, 6.3, 38.94], [1.45, 4.6, 38.85], [3.82, 5.4, 37.48], [6.09, 3.8, 37.48], [1.61, 4.4, 36.01], [6.31, 6.37, 36.17], [6.01, 8.78, 48.52], [1.43, 7.1, 48.58], [3.7, 7.95, 47.33], [1.44, 9.6, 47.32], [1.43, 7.1, 45.86], [6.01, 8.78, 45.85], [1.42, 9.62, 44.5], [3.72, 7.94, 44.51], [6.01, 8.78, 43.1], [1.43, 7.1, 43.1], [3.72, 7.94, 41.7], [1.42, 9.62, 41.7], [1.45, 7.09, 40.39], [6.01, 8.81, 40.37], [1.37, 9.62, 38.92], [3.73, 7.94, 38.94], [5.9, 8.85, 37.58], [1.5, 7.1, 37.74], [3.7, 7.76, 36.07], [1.42, 9.4, 36.09]], "largest_force_eV_per_A": 0.024}, "notes_on_the_results": {"warnings": ["Ba₃As₁₄'s bare levels, and so the dipole, are those of its partly filled plane, and may be far from a real surface's. So may the line-up, where the crystals hardly bond.", "The joined cell has rearranged, moving an atom of As in Ba₃As₁₄ by 5.4 Å, and another search could end elsewhere.", "The crystals have begun to react or mix, and the values include that. These atoms have lost at least half of their shortest bonds to their own crystal, and are bonded to the other: 2 As of Ba₃As₁₄ (from As to Pd)."]}, "run_times": ["structure search with the learned potential PET-MAD and D3 (128 atoms): 283 s on 16 vCPUs (AMD EPYC).", "r²SCAN+rVV10 potentials and edges of a bulk crystal in our DFT code (34 atoms): 16 s on 16 vCPUs (AMD EPYC).", "HSE06 band edges of a bulk crystal in our DFT code (34 atoms): 66 s on 60 vCPUs (Intel Xeon).", "r²SCAN+rVV10 relaxation of a slab in our DFT code, 7 runs (60 to 128 atoms): 49 to 458 s each on 16 vCPUs (AMD EPYC, Intel Xeon).", "r²SCAN+rVV10 single point of a slab in our DFT code, 3 runs (128 atoms): 356 to 589 s each on 60 vCPUs (AMD EPYC, Intel Xeon).", "r²SCAN+rVV10 single point of a slab in our DFT code, 4 runs (60 to 68 atoms): 91 to 150 s each on 16 vCPUs (AMD EPYC)."]}